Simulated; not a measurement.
{"property": "nucleation of a metal on a surface: a small cluster, flat against heaped", "metal": "Ru", "atoms": 6, "substrate": "bare IrO₂(110)", "series": ["Ru clusters on bare IrO₂(110), by the number of atoms", "Clusters of 6 atoms on bare IrO₂(110), by the metal", "Clusters of 6 Ru atoms, by the substrate"], "slab": "The slab was cut from the bulk crystal, with 3 trilayers. The lowest is held at the bulk's places. Its cell has 108 atoms. This thin slab shears by about 0.2 Å across its rows, which a thick one may not.", "method": "Plane-wave PAW DFT, with a dipole correction, a 3×3 k-mesh and 0.15 eV of Gaussian smearing, from which the energies are extrapolated to none. r²SCAN+rVV10 (cutoff 570 eV) chose the structures. RPBE (510 eV) and PBEsol (510 eV) relaxed those again wherever they give a value, with no wider search. All are on r²SCAN+rVV10's lattice. In the DFT code each final energy had a search for lower electronic states with collinear spins, which doesn't try every magnetic order. There is no spin–orbit, zero-point or thermal term, and no vibrations were calculated. The free atom is in each method's lowest state, which needn't be the real atom's.", "search": "The learned potentials PET-MAD-S v1.6.0 and PET-OMat-S v1.0.0 (with D3) and a third one relaxed 490 random, grown and altered starts, and any that split or came within 4.3 Å of its periodic image was dropped. r²SCAN+rVV10 at 450 eV on a 2×2 k-mesh shifted off Γ began to relax 24 of their low structures, and went on with 8, of which 2 had the full settings. A potential also chose some of the relaxations' steps, but every structure here ends on DFT's own forces (at most 0.06 eV/Å, or 0.08 in the other relaxed methods).", "definitions": "A cluster is heaped if an atom sits on top of others, or stands over 1.2 Å above one and clearly further from the slab, so an upright one counts. Any other is called flat, and can be tilted, puckered or even three-dimensional. Either may be a saddle. One under which a bond of the slab has parted counts apart, as reacted. Reactions, alloying and defects weren't searched for. But for their difference, the energies are of the lower of flat and heaped, and a positive binding is a gain.", "known_errors": "This method missed our own marks against measurements. In r²SCAN+rVV10, dimers' binding on metals had a median error of 47% (0.09 eV; always guessing the measured median gives 34%), too strong in 6 of 14, with the right sign in 10 of 11 changes over 0.1 eV. Lone atoms' binding, nearly all on metals, had a median error of 26% (0.53 eV; always guessing the measured median gives 15%), too strong in 21 of 26, with the right sign in 48 of 62 changes over 0.1 eV. Whether the flat cluster of six is the lower gave the observed wetting in 50 of 59 pairs, and wrongly said 'wets' in 9 and 'does not wet' in 0, while guessing that metals alone are wetted gets 50. No nitride, silica or passivated face was among these. A search of twice the effort from another seed, on 25 random pairs of this sort, ended over 0.1 eV lower for 8 of 129 structures and as much higher for 1 (by at most 1.2 eV, or 11% of that one's binding against free atoms). It found 6 forms that the first hadn't, and missed 3. With a denser mesh (and a metal one layer thicker) or a wider sheet, the binding per atom of 12 clusters of four against free atoms moved by at most 0.09 eV (2%). Heaped less flat moved by at most 0.11 eV (10% of its mean size), but for one case whose new search missed the lowest heap, by 2.0 eV.", "doubts": ["Some of these results are doubtful; see the notes after them."], "energies_eV": {"heaped less flat, for the whole cluster (positive if flat is lower)": {"r²SCAN+rVV10": -0.24, "RPBE": -1.82, "PBEsol": -1.48}, "binding per atom, against lone adatoms": {"r²SCAN+rVV10": 1.11, "RPBE": 1.43, "PBEsol": 1.58}, "binding of the last atom, against a lone adatom": {"r²SCAN+rVV10": 1.17, "RPBE": 2.07, "PBEsol": 2.18}, "energy per atom over the bulk metal": {"r²SCAN+rVV10": 1.26, "RPBE": 1.15, "PBEsol": 1.4}, "binding per atom, against free atoms": {"r²SCAN+rVV10": 5.41, "RPBE": 4.83, "PBEsol": 6.37}, "binding against two clusters, of 4 and 2 atoms": {"r²SCAN+rVV10": 0.67, "RPBE": 1.85, "PBEsol": 1.97}, "binding against two clusters, of 3 and 3 atoms": {"r²SCAN+rVV10": 1.96, "RPBE": 3.44, "PBEsol": 3.43}}, "agreement_on_the_sign": {"heaped less flat, for the whole cluster (positive if flat is lower)": "all 3 methods agree", "binding per atom, against lone adatoms": "all 3 methods agree"}, "structures_in_r²SCAN+rVV10": {"surface_cell_ang": [[11.4, 0.0], [-4.37, 10.52]], "flat": {"shape": "planar", "raised_atoms": 0, "distances_between_neighbours_ang": [2.35, 2.36, 2.45, 2.5, 2.54, 2.55, 2.56, 3.02, 3.05], "each_atom's_nearest_in_the_slab_ang": ["O 2.02", "O 2.02", "O 2.08, O 2.38", "O 2.03", "O 2.09, O 2.35", "O 2.03"], "heights_over_the_clean_slab's_highest_atom_but_H_ang": [0.98, 0.97, 0.98, 1.06, 0.99, 1.06], "largest_move_of_a_slab_atom_but_H_ang": 0.5, "bader_charge_e": 2.79, "atoms'_Hirshfeld_moments_muB": [1.0, -0.4, 2.3, 2.1, -2.4, -2.1], "moment_of_the_cell_muB": 0.1, "work_function_eV": 4.55, "binding_within_the_cluster_lifted_off_and_frozen_eV": 15.65, "binding_of_that_frozen_cluster_to_the_slab_eV": 16.56, "distance_to_its_periodic_image_ang": 5.6, "atoms_from_its_middle_ang": ["Ru -0.37 -1.17 -0.02", "Ru 0.38 1.16 -0.04", "Ru 2.49 -0.18 -0.03", "Ru 1.54 -2.56 0.06", "Ru -2.52 0.20 -0.02", "Ru -1.52 2.54 0.05"], "nearest_slab_atoms_ang": ["O 1.60 2.48 -0.95", "O -1.62 -2.46 -0.93", "O 0.94 -4.24 -0.91", "O -0.96 4.24 -0.91", "O 4.17 0.72 -0.85", "O -4.21 -0.72 -0.85", "O -2.00 -0.12 -2.29", "O 1.98 0.13 -2.33", "Ir -0.01 0.01 -2.29", "Ir 2.61 -1.77 -2.18", "Ir -2.63 1.79 -2.17", "O 0.63 -1.89 -2.50", "O -0.65 1.90 -2.52", "Ir 3.06 1.78 -2.18", "Ir -3.08 -1.76 -2.17", "O 3.29 -3.65 -2.08", "O -3.31 3.67 -2.11", "Ir 0.43 3.53 -2.22", "Ir -0.45 -3.51 -2.22", "O -4.65 1.66 -2.01", "O 4.63 -1.65 -2.03"]}, "heaped": {"shape": "three-dimensional", "raised_atoms": 2, "distances_between_neighbours_ang": [2.24, 2.24, 2.25, 2.36, 2.36, 2.37, 2.37, 2.43, 2.43, 3.26, 3.26, 3.26, 3.26], "each_atom's_nearest_in_the_slab_ang": ["O 2.02", "O 2.02", "O 2.03", "O 4.22", "O 2.03", "O 4.22"], "heights_over_the_clean_slab's_highest_atom_but_H_ang": [1.07, 1.07, 1.08, 3.1, 1.08, 3.1], "largest_move_of_a_slab_atom_but_H_ang": 0.37, "bader_charge_e": 2.03, "atoms'_Hirshfeld_moments_muB": [-0.1, -0.1, 0.1, 0.5, 0.1, 0.5], "moment_of_the_cell_muB": 0.3, "work_function_eV": 3.97, "binding_within_the_cluster_lifted_off_and_frozen_eV": 19.13, "binding_of_that_frozen_cluster_to_the_slab_eV": 13.32, "distance_to_its_periodic_image_ang": 8.2, "atoms_from_its_middle_ang": ["Ru 0.25 -1.63 -0.68", "Ru -1.61 -0.39 -0.68", "Ru 1.61 0.39 -0.67", "Ru -0.94 0.63 1.35", "Ru -0.25 1.63 -0.67", "Ru 0.93 -0.63 1.35"], "nearest_slab_atoms_ang": ["O -0.31 -3.32 -1.65", "O -2.94 -1.56 -1.65", "O 0.32 3.32 -1.64", "O 2.95 1.56 -1.64", "Ir -1.31 0.88 -2.97", "Ir 1.31 -0.87 -2.97", "O 0.67 1.00 -3.23", "O -0.66 -1.00 -3.27", "O -1.99 2.77 -2.86", "O 3.32 -0.78 -2.86", "O -3.32 0.77 -2.92", "O 1.99 -2.77 -2.92", "Ir -1.74 -2.62 -2.95", "Ir 1.75 2.62 -2.94"]}}, "lone_adatom": {"binding_against_the_free_atom_eV": {"r²SCAN+rVV10": 4.3, "RPBE": 3.4, "PBEsol": 4.79}, "in_r²SCAN+rVV10": {"each_atom's_nearest_in_the_slab_ang": ["O 1.96"], "heights_over_the_clean_slab's_highest_atom_but_H_ang": [0.88], "largest_move_of_a_slab_atom_but_H_ang": 0.54, "bader_charge_e": 0.78, "atoms'_Hirshfeld_moments_muB": [2.4], "moment_of_the_cell_muB": 1.5, "work_function_eV": 5.26}}, "free_atom's_unpaired_electrons": {"r²SCAN+rVV10": 4.0, "RPBE": 4.0, "PBEsol": 4.0}, "bulk_metal_cohesive_energy_eV": {"r²SCAN+rVV10": 6.67, "RPBE": 5.98, "PBEsol": 7.77}, "clean_slab_in_r²SCAN+rVV10": {"work_function_eV": 6.09}, "other_runs": "Those of the lone adatom, the clean slab and the other references are in this pair's record of two atoms, and each smaller cluster's in its own.", "notes_on_the_results": {"doubts": ["Under the lone adatom, a slab atom over 4.5 Å away moved by 0.5 Å, so its energy may include a change of the surface itself.", "Under the flat cluster of 5, a slab atom over 4.5 Å away moved by 0.5 Å, so its energy may include a change of the surface itself.", "Under the heaped cluster of 5, a slab atom over 4.5 Å away moved by 0.5 Å, so its energy may include a change of the surface itself.", "Under the flat cluster, a slab atom over 4.5 Å away moved by 0.4 Å, so its energy may include a change of the surface itself."]}, "run_times": ["relaxations with a learned potential, and not DFT, 5 runs (114 atoms): 1 to 37 s each on one shared H100.", "search for a cluster's structures on the learned potential PET-MAD-S v1.6.0 (114 atoms): 935 s on 8 vCPUs (AMD EPYC).", "search for a cluster's structures on the learned potential PET-OMat-S v1.0.0 (114 atoms): 471 s on 8 vCPUs (AMD EPYC).", "r²SCAN+rVV10 points of a first look at a cluster, in the DFT code, 11 runs (114 atoms): 162 to 1,642 s each on 16 vCPUs (AMD EPYC, Intel Xeon).", "r²SCAN+rVV10 points of a first look at a cluster (first steps chosen on PET-MAD-S v1.6.0, corrected to them), in the DFT code, 8 runs (114 atoms): 227 to 531 s each on 16 vCPUs (AMD EPYC, Intel Xeon).", "r²SCAN+rVV10 points of a first look at a cluster (first steps chosen on PET-OMat-S v1.0.0, corrected to them), in the DFT code, 5 runs (114 atoms): 263 to 536 s each on 16 vCPUs (AMD EPYC, Intel Xeon).", "r²SCAN+rVV10 points that relax a cluster (first steps chosen on PET-OMat-S v1.0.0, corrected to them), in the DFT code, 4 runs (114 atoms): 476 to 982 s each on 16 vCPUs (AMD EPYC, AMD EPYC 9755, Intel Xeon).", "r²SCAN+rVV10 points that relax a cluster, in the DFT code (114 atoms): 377 s on 16 vCPUs (Intel Xeon).", "r²SCAN+rVV10 points that relax a cluster (first steps chosen on PET-MAD-S v1.6.0, corrected to them), in the DFT code, 3 runs (114 atoms): 320 to 1,524 s each on 16 vCPUs (Intel Xeon).", "r²SCAN+rVV10 points that relax a cluster, with the search for lower states (first steps chosen on PET-OMat-S v1.0.0, corrected to them), in the DFT code (114 atoms): 6,033 s on 32 vCPUs (AMD EPYC).", "r²SCAN+rVV10 points that relax a cluster, with the search for lower states, in the DFT code (114 atoms): 2,518 s on 32 vCPUs (AMD EPYC).", "r²SCAN+rVV10 points that relax a cluster, with the search for lower states (first steps chosen on PET-MAD-S v1.6.0, corrected to them), in the DFT code (114 atoms): 1,448 s on 32 vCPUs (AMD EPYC).", "RPBE points that relax a cluster, with the search for lower states (first steps chosen on PET-OMat-S v1.0.0, corrected to them), in the DFT code (114 atoms): 1,547 s on 32 vCPUs (Intel Xeon).", "PBEsol points that relax a cluster, with the search for lower states (first steps chosen on PET-OMat-S v1.0.0, corrected to them), in the DFT code (114 atoms): 910 s on 32 vCPUs (AMD EPYC).", "r²SCAN+rVV10 single points of a cluster lifted off its slab, with the search for lower states, in the DFT code, 2 runs (6 atoms): 928 to 2,463 s each on 8 vCPUs (Intel Xeon).", "RPBE points that relax a cluster, with the search for lower states (first steps chosen on PET-MAD-S v1.6.0, corrected to them), in the DFT code (114 atoms): 970 s on 32 vCPUs (AMD EPYC).", "PBEsol points that relax a cluster, with the search for lower states (first steps chosen on PET-MAD-S v1.6.0, corrected to them), in the DFT code (114 atoms): 1,278 s on 32 vCPUs (Intel Xeon)."]}